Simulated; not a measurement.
{"material": "amorphous Si₃₈Y₃₃Sr₂₀Ti₉ oxide", "family": "silicate, aluminate and oxynitride glasses", "design": {"Al": 0, "Mg": 0, "Sr": 20, "La": 0, "Y": 33, "Sc": 0, "Ta": 0, "Ti": 9, "nitrogen": 0}, "nominal_atomic_percent": {"Si": 14.42, "Y": 12.52, "Sr": 7.59, "Ti": 3.42, "O": 62.05}, "method": "One small cell of this glass, which a learned potential quenched from the melt. r²SCAN in the DFT code relaxed the atoms without spin, in a cell whose volume the potential had set, and HSE06 was run on the result. A gap lies between a cell's highest filled and lowest empty levels at Γ, so tail and defect states count. The formation energy is from the elements' crystals and O₂ and N₂ molecules, with no correction. The quench is many orders of magnitude faster than any real melt's, and the glass has no hydrogen or pores, so a deposited film may be denser or lighter. This composition may crystallise or unmix when it is really melted.", "check_against_measurements": "None of these values has been checked against measurements.", "atoms_in_the_cell": {"O": 49, "Si": 12, "Sr": 6, "Ti": 2, "Y": 10}, "shows_crystalline_order": false, "formation_energy_ev_per_atom": -3.355, "r2scan_gap_ev": 3.807, "hse06_gap_ev": 5.188, "relaxation": {"converged": true, "steps": 16, "energy_change_ev": -0.173, "largest_force_left_ev_per_angstrom": 0.051}, "structure_from_the_learned_potential": {"cubic_cell_side_angstrom": 10.4, "positions_angstrom": {"O": [[0.577, 2.564, 6.845], [3.768, 3.609, 6.843], [2.597, 5.411, 10.147], [1.68, 0.097, 5.383], [6.984, 8.855, 5.768], [4.482, 8.157, 2.306], [9.867, 2.235, 2.474], [1.603, 0.917, 8.665], [10.218, 8.578, 4.962], [4.013, 2.414, 4.078], [9.395, 5.253, 7.037], [6.076, 2.081, 2.547], [5.54, 0.285, 4.49], [2.392, 6.328, 2.381], [3.281, 8.977, 9.331], [9.335, 0.866, 8.037], [1.979, 1.901, 1.687], [5.027, 6.566, 10.341], [1.007, 4.305, 1.58], [6.46, 1.875, 9.962], [6.229, 9.027, 10.385], [8.384, 0.168, 1.818], [3.747, 4.187, 1.734], [6.715, 0.428, 7.555], [9.295, 5.84, 3.426], [3.978, 5.859, 5.434], [4.041, 0.23, 0.766], [4.155, 5.965, 8.001], [8.886, 0.703, 4.501], [6.727, 6.585, 4.072], [2.197, 8.632, 1.324], [8.468, 8.541, 8.69], [4.117, 0.907, 6.906], [4.734, 3.898, 9.551], [10.398, 2.923, 9.426], [6.961, 6.266, 7.792], [1.806, 5.392, 7.046], [1.241, 3.27, 4.057], [0.033, 6.977, 9.716], [2.164, 8.354, 3.907], [0.466, 8.723, 7.659], [7.905, 7.321, 1.75], [10.252, 9.513, 10.278], [4.445, 8.672, 6.59], [6.397, 2.763, 5.139], [0.393, 10.153, 2.954], [8.446, 5.101, 9.505], [7.108, 4.862, 2.112], [7.407, 3.625, 7.488]], "Si": [[7.789, 6.101, 2.894], [1.011, 9.466, 4.349], [2.46, 5.037, 1.366], [4.2, 5.428, 9.552], [0.267, 1.807, 8.258], [5.547, 1.868, 4.082], [8.024, 5.038, 7.911], [2.926, 7.89, 2.532], [10.094, 8.428, 9.058], [9.383, 0.698, 2.953], [3.377, 5.175, 6.781], [1.016, 2.899, 2.505]], "Sr": [[10.321, 7.653, 1.713], [8.204, 3.249, 0.782], [8.852, 3.018, 5.482], [0.495, 6.183, 5.17], [6.672, 9.116, 3.014], [5.115, 4.666, 3.612]], "Ti": [[4.413, 8.878, 0.324], [5.549, 10.119, 6.311]], "Y": [[7.183, 7.009, 10.014], [4.686, 2.3, 0.91], [0.455, 5.012, 8.784], [2.58, 9.622, 7.42], [5.598, 2.499, 7.863], [7.75, 0.13, 9.689], [8.892, 9.663, 6.466], [5.799, 7.025, 6.119], [2.485, 2.224, 5.623], [1.788, 0.175, 0.382]]}}, "structure_relaxed_by_dft": {"cubic_cell_side_angstrom": 10.4, "positions_angstrom": {"O": [[0.642, 2.752, 7.001], [3.698, 3.618, 6.9], [2.545, 5.341, 10.13], [1.566, 0.064, 5.383], [6.987, 8.865, 5.71], [4.533, 8.104, 2.38], [9.883, 2.235, 2.519], [1.597, 0.894, 8.66], [10.194, 8.473, 4.9], [3.996, 2.521, 4.149], [9.328, 5.257, 7.007], [6.11, 2.338, 2.706], [5.498, 0.343, 4.467], [2.416, 6.305, 2.363], [3.327, 9.057, 9.327], [9.364, 0.906, 7.883], [1.986, 1.865, 1.762], [4.9, 6.586, 10.383], [1.006, 4.276, 1.612], [6.507, 1.862, 10.014], [6.225, 8.985, 0.003], [8.364, 0.279, 1.741], [3.724, 4.14, 1.704], [6.687, 0.425, 7.558], [9.297, 5.738, 3.202], [4.063, 5.834, 5.448], [4.107, 0.231, 0.831], [4.099, 5.97, 8.018], [8.848, 0.619, 4.448], [6.824, 6.492, 4.07], [2.312, 8.596, 1.25], [8.508, 8.521, 8.653], [4.078, 0.884, 6.838], [4.766, 3.918, 9.572], [10.33, 2.84, 9.511], [6.91, 6.268, 7.877], [1.788, 5.473, 6.943], [1.236, 3.307, 4.1], [0.11, 6.943, 9.643], [2.155, 8.359, 3.858], [0.484, 8.732, 7.636], [7.983, 7.518, 1.81], [10.294, 9.483, 10.248], [4.488, 8.674, 6.579], [6.323, 2.688, 5.382], [0.361, 10.104, 2.904], [8.514, 5.136, 9.517], [7.038, 5.168, 1.749], [7.392, 3.639, 7.609]], "Si": [[7.807, 6.174, 2.786], [0.962, 9.42, 4.315], [2.447, 4.992, 1.352], [4.154, 5.418, 9.554], [0.28, 1.815, 8.287], [5.507, 1.957, 4.191], [8.005, 5.072, 7.96], [2.963, 7.87, 2.523], [10.12, 8.392, 9.029], [9.378, 0.694, 2.915], [3.366, 5.195, 6.766], [1.029, 2.885, 2.557]], "Sr": [[10.391, 7.601, 1.628], [8.288, 3.287, 0.784], [8.768, 2.793, 5.755], [0.394, 6.001, 5.051], [6.712, 9.216, 3.066], [5.094, 4.785, 3.498]], "Ti": [[4.403, 8.895, 0.335], [5.555, 10.139, 6.28]], "Y": [[7.081, 6.864, 10.213], [4.79, 2.309, 0.963], [0.46, 4.934, 8.679], [2.589, 9.602, 7.392], [5.566, 2.523, 7.815], [7.738, 0.09, 9.678], [8.935, 9.567, 6.461], [5.86, 7.028, 6.127], [2.473, 2.217, 5.654], [1.8, 0.178, 0.393]]}}, "run_times": ["a learned potential's quench at 7 K/ps in LAMMPS, 4 melts to a run, 4 runs (398 to 401 atoms): 2,452 to 2,539 s each on 4 vCPUs (Intel Xeon).", "a learned potential's quench of 6 small cells in LAMMPS (79 atoms): 199 s on 4 vCPUs (AMD EPYC).", "r²SCAN relaxation, 6 runs (79 to 82 atoms): 21 to 157 s each on 16 vCPUs (AMD EPYC, Intel Xeon).", "r²SCAN single point, 6 runs (79 to 82 atoms): 7 to 10 s each on 16 vCPUs (AMD EPYC).", "HSE06 single point, 6 runs (79 to 82 atoms): 13 to 31 s each on 16 vCPUs (AMD EPYC, Intel Xeon)."]}